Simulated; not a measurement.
{"series": "Clusters of 3 Zn atoms", "what_changes": "the substrate", "about": "These values are gathered from the members' own records, and the series may have further members that aren't given here. A pair of members is compared in the methods that have both. The methods disagree on it if two put it in opposite orders, each by more than any stated margin, and it's otherwise too close to tell if one is within that margin. Signs are counted likewise. A percentage is null where the mean size is within the margin. Agreement between methods doesn't show that they're right.", "quantities": [{"quantity": "heaped less flat, for the whole cluster (positive if flat is lower), in eV", "methods_and_checks": ["Slab DFT in our DFT code, on the lowest flat and heaped clusters that a search with learned potentials and DFT found. Each semilocal method relaxed those, and any hybrid's or VASP's values are single points. A positive binding is a gain. One that breaks or much stretches a bond of the slab counts as reacted, and is used only where no other was found, or where most clusters react. A cluster is heaped if an atom sits on top of others, or stands over 1.2 Å above one and clearly further from the slab, so an upright one counts. Any other is called flat, and can be tilted, puckered or even three-dimensional. Either may be a saddle. This method missed our own marks against measurements. In r²SCAN+rVV10, dimers' binding on metals had a median error of 47% (0.09 eV; always guessing the measured median gives 34%), too strong in 6 of 14, with the right sign in 10 of 11 changes over 0.1 eV. Lone atoms' binding, nearly all on metals, had a median error of 26% (0.53 eV; always guessing the measured median gives 15%), too strong in 21 of 26, with the right sign in 48 of 62 changes over 0.1 eV. Whether the flat cluster of six is the lower gave the observed wetting in 50 of 59 pairs, and wrongly said 'wets' in 9 and 'does not wet' in 0, while guessing that metals alone are wetted gets 50. No nitride, silica or passivated face was among these. The search can miss a form's lowest cluster, and the slab, its mesh or a sheet's cell can be too small. A search of twice the effort from another seed, on 25 random pairs whose surface mostly stays intact, ended over 0.1 eV lower for 8 of 129 structures and as much higher for 1 (by at most 1.2 eV, or 11% of that one's binding against free atoms). It found 6 forms that the first hadn't, and missed 3. With a denser mesh (and a metal one layer thicker) or a wider sheet, the binding per atom of 12 clusters of four against free atoms moved by at most 0.09 eV (2%). Heaped less flat moved by at most 0.11 eV (10% of its mean size), but for one case whose new search missed the lowest heap, by 2.0 eV."], "members": [{"member": "4H-SiC(0001), with one H on each top Si atom", "note": "Its own record lists doubts.", "r²SCAN+rVV10": 0.22, "PBEsol": 0.19, "rev-vdW-DF2": 0.14}, {"member": "Cu(100)", "r²SCAN+rVV10": 1.29, "RPBE": 0.74, "PBEsol": 1.21}, {"member": "Cu(111)", "r²SCAN+rVV10": 1.22, "RPBE": 0.62, "PBEsol": 1.17}, {"member": "Mo(110)", "r²SCAN+rVV10": 1.38, "RPBE": 0.94, "PBEsol": 1.32}, {"member": "Rh(111)", "note": "Its own record lists doubts.", "PBEsol": 1.41, "r²SCAN+rVV10": 1.49, "RPBE": 1.0}, {"member": "Ru(0001), with a full layer of H in fcc hollows", "note": "Its own record lists doubts.", "r²SCAN+rVV10": 0.45, "RPBE": -0.07, "PBEsol": 0.62}, {"member": "Ru(0001), with a quarter layer of O in hcp hollows (2×2)", "note": "Its heaped form is an upright chain, and not a compact mound. Its own record lists doubts.", "r²SCAN+rVV10": 2.28, "RPBE": 0.96, "PBEsol": 2.14}, {"member": "Si(100)-(2×1), with one H on each dimer atom", "note": "Its own record lists doubts.", "r²SCAN+rVV10": -0.08, "PBEsol": 0.13, "rev-vdW-DF2": -0.19}, {"member": "Si(111), with one CH₃ on each top Si atom", "note": "A cluster on top may be only metastable, and bindings can't be compared between metals here.", "r²SCAN+rVV10": 0.17, "PBEsol": 0.08, "rev-vdW-DF2": 0.11}, {"member": "Ti(0001)", "note": "Its own record lists doubts.", "PBEsol": 1.27, "r²SCAN+rVV10": 1.17, "RPBE": 0.99}, {"member": "TiN(111), with a full layer of O in the places of the next N", "note": "Its flat form's atoms differ in height by 1.1 Å, so that form isn't a level layer. Its heaped form is an upright chain, and not a compact mound.", "r²SCAN+rVV10": 1.12, "RPBE": 0.36, "PBEsol": 0.9}, {"member": "W(110)", "r²SCAN+rVV10": 1.4, "RPBE": 0.91, "PBEsol": 1.31}, {"member": "bare AlN(10-10)", "note": "Its flat form's atoms differ in height by 1.1 Å, so that form isn't a level layer.", "r²SCAN+rVV10": 0.37, "PBEsol": 0.29, "rev-vdW-DF2": 0.3}, {"member": "bare GaAs(110)", "note": "Its own record lists doubts.", "r²SCAN+rVV10": 0.54, "PBEsol": 0.58, "rev-vdW-DF2": 0.33}, {"member": "bare GaN(10-10)", "note": "Its flat form's atoms differ in height by 1.2 Å, so that form isn't a level layer.", "r²SCAN+rVV10": 0.5, "PBEsol": 0.41, "rev-vdW-DF2": 0.45}, {"member": "bare Ge(100), with buckled dimers (p(2×2))", "note": "Its own record lists doubts.", "r²SCAN+rVV10": 0.79, "PBEsol": 0.72, "rev-vdW-DF2": 0.61}, {"member": "bare InP(110)", "note": "Its own record lists doubts.", "r²SCAN+rVV10": 0.7, "PBEsol": 0.76, "rev-vdW-DF2": 0.5}, {"member": "bare NiAl(110)", "r²SCAN+rVV10": 0.4, "RPBE": 0.15}, {"member": "bare RuAl(110)", "note": "Its own record lists doubts.", "PBEsol": 1.48, "r²SCAN+rVV10": 1.54, "RPBE": 1.05}, {"member": "bare Si(100), with buckled dimers (p(2×2))", "note": "Its own record lists doubts.", "r²SCAN+rVV10": 0.52, "PBEsol": 0.33, "rev-vdW-DF2": 0.15}, {"member": "bare TiC(100)", "r²SCAN+rVV10": 0.33, "RPBE": 0.09, "PBEsol": 0.33}, {"member": "bare cubic TaN(100), distorted", "note": "Its own record lists doubts.", "PBEsol": 0.63, "r²SCAN+rVV10": 0.7, "RPBE": 0.28}, {"member": "bare monoclinic HfO₂(-111)", "note": "Its own record lists doubts.", "r²SCAN+rVV10": 0.7, "PBEsol": 0.52, "rev-vdW-DF2": 0.24}, {"member": "bare rutile TiO₂(110)", "note": "Its flat form's atoms differ in height by 0.8 Å, so that form isn't a level layer. Its own record lists doubts.", "r²SCAN+rVV10": 1.55, "PBEsol": 1.41, "rev-vdW-DF2": 1.19}, {"member": "bare tetragonal W₂N(001), of the β-Mo₂N type", "note": "Its own record lists doubts.", "PBEsol": 1.7, "r²SCAN+rVV10": 1.74, "RPBE": 1.11}, {"member": "bare wurtzite ZnO(10-10)", "note": "Its flat form's atoms differ in height by 1.1 Å, so that form isn't a level layer.", "r²SCAN+rVV10": 0.19, "PBEsol": 0.1}, {"member": "bare α-Al₂O₃(0001)", "note": "Its flat form's atoms differ in height by 1.0 Å, so that form isn't a level layer. Its own record lists doubts.", "r²SCAN+rVV10": 0.22, "PBEsol": 0.2, "rev-vdW-DF2": 0.15}, {"member": "bare β-Mo₂N(001)", "note": "Its own record lists doubts.", "PBEsol": 1.55, "RPBE": 0.95}, {"member": "bare β-Si₃N₄(0001)", "note": "In PBEsol and rev-vdW-DF2 a structure is from another search. Its own record lists doubts.", "r²SCAN+rVV10": 2.26, "PBEsol": 2.07, "rev-vdW-DF2": 1.98}, {"member": "bare θ-TaN(0001), ending in Ta", "note": "Its own record lists doubts.", "PBEsol": 1.31, "r²SCAN+rVV10": 1.51, "RPBE": 1.08}, {"member": "hydroxylated monoclinic HfO₂(-111), with 2.3 terminal OH and 2.3 bridging OH per nm²", "r²SCAN+rVV10": 0.13, "PBEsol": 0.01, "rev-vdW-DF2": 0.03}, {"member": "monolayer 1T-HfS₂", "note": "Its flat form's atoms differ in height by 1.0 Å, so that form isn't a level layer. Its heaped form is an upright chain, and not a compact mound. Its own record lists doubts.", "r²SCAN+rVV10": 0.87, "PBEsol": 0.91, "rev-vdW-DF2": 0.65}, {"member": "monolayer 1T-PtSe₂", "r²SCAN+rVV10": 0.0, "PBEsol": -0.02, "rev-vdW-DF2": 0.06}, {"member": "monolayer 1T-SnS₂", "note": "Its flat form's atoms differ in height by 1.2 Å, so that form isn't a level layer. Its own record lists doubts.", "r²SCAN+rVV10": 0.0, "PBEsol": 0.0, "rev-vdW-DF2": 0.0}, {"member": "monolayer MoSe₂", "note": "Its heaped form is an upright chain, and not a compact mound.", "r²SCAN+rVV10": 0.74, "PBEsol": 0.7}, {"member": "monolayer MoS₂", "note": "Its heaped form is an upright chain, and not a compact mound.", "r²SCAN+rVV10": 0.69, "PBEsol": 0.64, "rev-vdW-DF2": 0.33}, {"member": "monolayer WS₂", "note": "Its heaped form is an upright chain, and not a compact mound. Its own record lists doubts.", "r²SCAN+rVV10": 0.76, "PBEsol": 0.65, "rev-vdW-DF2": 0.28}, {"member": "monolayer h-BN", "r²SCAN+rVV10": 0.19, "PBEsol": 0.08, "rev-vdW-DF2": 0.13}, {"member": "α-cristobalite SiO₂(101) with 2.4 OSiMe₃ and 2.4 OH per nm²", "note": "Its flat form's atoms differ in height by 1.4 Å, so that form isn't a level layer. Its own record lists doubts.", "r²SCAN+rVV10": -0.08, "PBEsol": -0.18, "rev-vdW-DF2": -0.04}, {"member": "β-Si₃N₄(10-10) with 4.5 NH₂ and 4.5 NH per nm²", "note": "Its own record lists doubts.", "r²SCAN+rVV10": 0.28, "rev-vdW-DF2": 0.09}, {"member": "θ-TaN(0001), with a full layer of NH in the places of the next N", "note": "Its own record lists doubts.", "PBEsol": 0.2}]}, {"quantity": "binding per atom, against lone adatoms, in eV", "methods_and_checks": ["Slab DFT in our DFT code, on the lowest flat and heaped clusters that a search with learned potentials and DFT found. Each semilocal method relaxed those, and any hybrid's or VASP's values are single points. A positive binding is a gain. One that breaks or much stretches a bond of the slab counts as reacted, and is used only where no other was found, or where most clusters react. A cluster is heaped if an atom sits on top of others, or stands over 1.2 Å above one and clearly further from the slab, so an upright one counts. Any other is called flat, and can be tilted, puckered or even three-dimensional. Either may be a saddle. This method missed our own marks against measurements. In r²SCAN+rVV10, dimers' binding on metals had a median error of 47% (0.09 eV; always guessing the measured median gives 34%), too strong in 6 of 14, with the right sign in 10 of 11 changes over 0.1 eV. Lone atoms' binding, nearly all on metals, had a median error of 26% (0.53 eV; always guessing the measured median gives 15%), too strong in 21 of 26, with the right sign in 48 of 62 changes over 0.1 eV. Whether the flat cluster of six is the lower gave the observed wetting in 50 of 59 pairs, and wrongly said 'wets' in 9 and 'does not wet' in 0, while guessing that metals alone are wetted gets 50. No nitride, silica or passivated face was among these. The search can miss a form's lowest cluster, and the slab, its mesh or a sheet's cell can be too small. A search of twice the effort from another seed, on 25 random pairs whose surface mostly stays intact, ended over 0.1 eV lower for 8 of 129 structures and as much higher for 1 (by at most 1.2 eV, or 11% of that one's binding against free atoms). It found 6 forms that the first hadn't, and missed 3. With a denser mesh (and a metal one layer thicker) or a wider sheet, the binding per atom of 12 clusters of four against free atoms moved by at most 0.09 eV (2%). Heaped less flat moved by at most 0.11 eV (10% of its mean size), but for one case whose new search missed the lowest heap, by 2.0 eV."], "members": [{"member": "4H-SiC(0001), with one H on each top Si atom", "note": "Its own record lists doubts.", "PBEsol": 0.24, "rev-vdW-DF2": 0.08}, {"member": "Ag(111)", "r²SCAN+rVV10": 0.2, "RPBE": 0.13, "PBEsol": 0.14}, {"member": "Al(111)", "r²SCAN+rVV10": 0.29, "RPBE": 0.16, "PBEsol": 0.26}, {"member": "Co(0001)", "note": "Its heaped form is an upright chain, and not a compact mound. Its own record lists doubts.", "RPBE": 0.05, "r²SCAN+rVV10": 0.04}, {"member": "Cu(100)", "r²SCAN+rVV10": 0.11, "RPBE": 0.06, "PBEsol": 0.1}, {"member": "Cu(111)", "r²SCAN+rVV10": 0.09, "RPBE": 0.01, "PBEsol": 0.09}, {"member": "Ir(111)", "r²SCAN+rVV10": 0.13, "RPBE": 0.06, "PBEsol": 0.11}, {"member": "Mo(110)", "r²SCAN+rVV10": 0.17, "RPBE": 0.08, "PBEsol": 0.16}, {"member": "Mo(110), with half a layer of O in threefold hollows (2×1)", "r²SCAN+rVV10": 0.28, "RPBE": 0.17, "PBEsol": 0.24}, {"member": "Rh(111)", "note": "Its own record lists doubts.", "PBEsol": 0.1, "r²SCAN+rVV10": 0.11, "RPBE": 0.05}, {"member": "Ru(0001)", "note": "Its own record lists doubts.", "r²SCAN+rVV10": 0.06, "RPBE": 0.01, "PBEsol": 0.06}, {"member": "Ru(0001), with a full layer of H in fcc hollows", "note": "Its own record lists doubts.", "r²SCAN+rVV10": 0.48, "PBEsol": 0.45}, {"member": "Ru(0001), with a quarter layer of O in hcp hollows (2×2)", "note": "Its heaped form is an upright chain, and not a compact mound. Its own record lists doubts.", "r²SCAN+rVV10": 0.16, "RPBE": 0.08, "PBEsol": 0.13}, {"member": "Si(100)-(2×1), with one H on each dimer atom", "note": "Its own record lists doubts.", "r²SCAN+rVV10": 0.19, "PBEsol": 0.19, "rev-vdW-DF2": 0.1}, {"member": "Si(111), with one CH₃ on each top Si atom", "note": "A cluster on top may be only metastable, and bindings can't be compared between metals here.", "r²SCAN+rVV10": 0.18, "PBEsol": 0.2, "rev-vdW-DF2": 0.07}, {"member": "Si(111), with one H on each top Si atom", "note": "Its own record lists doubts.", "r²SCAN+rVV10": 0.23, "PBEsol": 0.25, "rev-vdW-DF2": 0.09}, {"member": "Ta(110)", "r²SCAN+rVV10": 0.07, "RPBE": 0.0, "PBEsol": 0.09}, {"member": "Ti(0001)", "note": "Its own record lists doubts.", "PBEsol": 0.06, "r²SCAN+rVV10": 0.16, "RPBE": 0.05}, {"member": "TiN(111), with a full layer of F in the places of the next N", "r²SCAN+rVV10": 0.18, "RPBE": 0.01, "PBEsol": 0.19}, {"member": "TiN(111), with a full layer of NH in the places of the next N", "note": "Its own record lists doubts.", "r²SCAN+rVV10": 0.2, "RPBE": 0.04}, {"member": "TiN(111), with a full layer of O in the places of the next N", "note": "Its flat form's atoms differ in height by 1.1 Å, so that form isn't a level layer. Its heaped form is an upright chain, and not a compact mound.", "r²SCAN+rVV10": 0.79, "RPBE": 0.22, "PBEsol": 0.76}, {"member": "W(110)", "r²SCAN+rVV10": 0.15, "RPBE": 0.08, "PBEsol": 0.15}, {"member": "W(110), with half a layer of O in threefold hollows (2×1)", "r²SCAN+rVV10": 0.27, "RPBE": 0.18, "PBEsol": 0.23}, {"member": "a free monolayer of MoS₂, with one top S in 16 missing", "note": "The lone adatom sits in the cell's one vacancy, so a binding against lone adatoms or smaller clusters sets one cluster on one vacancy against parts that each have their own. It's far weaker than the binding of an atom that arrives over the perfect sheet, and a negative value doesn't mean that the atoms repel. Its flat form's atoms differ in height by 1.1 Å, so that form isn't a level layer. Its own record lists doubts.", "r²SCAN+rVV10": -0.08, "PBEsol": -0.06, "rev-vdW-DF2": 0.1}, {"member": "bare AlN(10-10)", "note": "Its flat form's atoms differ in height by 1.1 Å, so that form isn't a level layer.", "r²SCAN+rVV10": 0.05, "PBEsol": 0.05, "rev-vdW-DF2": 0.03}, {"member": "bare C54-TiSi₂(001)", "note": "In RPBE its lone adatom is another, from a wider search. The surface reacts, and a lower structure may well have been missed.", "r²SCAN+rVV10": -0.16, "RPBE": -0.42, "PBEsol": -0.15}, {"member": "bare GaAs(110)", "note": "Its own record lists doubts.", "r²SCAN+rVV10": 0.05, "PBEsol": 0.07, "rev-vdW-DF2": 0.01}, {"member": "bare GaN(10-10)", "note": "Its flat form's atoms differ in height by 1.2 Å, so that form isn't a level layer.", "r²SCAN+rVV10": 0.04, "PBEsol": 0.07, "rev-vdW-DF2": 0.04}, {"member": "bare Ge(100), with buckled dimers (p(2×2))", "note": "Its own record lists doubts.", "r²SCAN+rVV10": 0.23, "PBEsol": 0.26, "rev-vdW-DF2": 0.11}, {"member": "bare InP(110)", "note": "Its own record lists doubts.", "r²SCAN+rVV10": 0.07, "PBEsol": 0.11, "rev-vdW-DF2": 0.04}, {"member": "bare MgO(100)", "r²SCAN+rVV10": 0.19, "PBEsol": 0.22, "rev-vdW-DF2": 0.09}, {"member": "bare NiAl(110)", "r²SCAN+rVV10": 0.06, "RPBE": 0.07}, {"member": "bare NiSi(010), in the setting Pnma, whose b is the shortest axis", "note": "The surface reacts, and a lower structure may well have been missed.", "r²SCAN+rVV10": -0.03, "RPBE": -0.06}, {"member": "bare RuAl(110)", "note": "Its own record lists doubts.", "PBEsol": 0.16, "r²SCAN+rVV10": 0.2, "RPBE": 0.13}, {"member": "bare RuO₂(110)", "note": "Its heaped form is an upright chain, and not a compact mound. Its own record lists doubts.", "PBEsol": 0.46, "r²SCAN+rVV10": 0.52, "RPBE": 0.36}, {"member": "bare Si(100), with buckled dimers (p(2×2))", "note": "Its own record lists doubts.", "r²SCAN+rVV10": 0.12, "PBEsol": 0.06, "rev-vdW-DF2": 0.01}, {"member": "bare TaC(100)", "r²SCAN+rVV10": 0.49, "PBEsol": 0.46}, {"member": "bare TiC(100)", "r²SCAN+rVV10": 0.74, "RPBE": 0.28, "PBEsol": 0.69}, {"member": "bare TiN(100)", "note": "Its own record lists doubts.", "r²SCAN+rVV10": 0.36, "PBEsol": 0.35}, {"member": "bare TiN(111), ending in Ti", "note": "Its own record lists doubts.", "PBEsol": 0.12, "r²SCAN+rVV10": 0.13, "RPBE": 0.08}, {"member": "bare ZrN(100)", "note": "Its own record lists doubts.", "r²SCAN+rVV10": 0.19, "RPBE": 0.17, "PBEsol": 0.23}, {"member": "bare cubic TaN(100), distorted", "note": "Its own record lists doubts.", "PBEsol": 0.32, "r²SCAN+rVV10": 0.29, "RPBE": 0.2}, {"member": "bare monoclinic HfO₂(-111)", "note": "Its own record lists doubts.", "r²SCAN+rVV10": 0.24, "PBEsol": 0.26, "rev-vdW-DF2": 0.11}, {"member": "bare rutile TiO₂(110)", "note": "Its flat form's atoms differ in height by 0.8 Å, so that form isn't a level layer. Its own record lists doubts.", "r²SCAN+rVV10": 0.72, "PBEsol": 0.71, "rev-vdW-DF2": 0.41}, {"member": "bare tetragonal W₂N(001), of the β-Mo₂N type", "note": "Its own record lists doubts.", "PBEsol": -0.08, "r²SCAN+rVV10": -0.05, "RPBE": -0.04}, {"member": "bare wurtzite ZnO(10-10)", "note": "Its flat form's atoms differ in height by 1.1 Å, so that form isn't a level layer.", "r²SCAN+rVV10": -0.05, "PBEsol": -0.02, "rev-vdW-DF2": -0.07}, {"member": "bare α-Al₂O₃(0001)", "note": "Its flat form's atoms differ in height by 1.0 Å, so that form isn't a level layer. Its own record lists doubts.", "r²SCAN+rVV10": 0.37, "PBEsol": 0.33, "rev-vdW-DF2": 0.11}, {"member": "bare β-Mo₂N(001)", "note": "Its own record lists doubts.", "PBEsol": -0.04, "r²SCAN+rVV10": 0.01, "RPBE": 0.0}, {"member": "bare β-Si₃N₄(0001)", "note": "In PBEsol and rev-vdW-DF2 a structure is from another search. Its own record lists doubts.", "r²SCAN+rVV10": 0.44, "PBEsol": 0.52, "rev-vdW-DF2": 0.38}, {"member": "bare θ-TaN(0001), ending in Ta", "note": "Its own record lists doubts.", "PBEsol": -0.01, "r²SCAN+rVV10": -0.03, "RPBE": -0.05}, {"member": "graphene", "r²SCAN+rVV10": 0.17, "PBEsol": 0.19, "rev-vdW-DF2": 0.06}, {"member": "hydroxylated monoclinic HfO₂(-111), with 2.3 terminal OH and 2.3 bridging OH per nm²", "r²SCAN+rVV10": 0.08, "PBEsol": 0.11, "rev-vdW-DF2": 0.0}, {"member": "hydroxylated α-Al₂O₃(0001), with 15.3 bridging OH per nm²", "note": "Its flat form's atoms differ in height by 1.0 Å, so that form isn't a level layer. Its own record lists doubts.", "r²SCAN+rVV10": 0.16, "PBEsol": 0.2, "rev-vdW-DF2": 0.05}, {"member": "monolayer 1T-HfS₂", "note": "Its flat form's atoms differ in height by 1.0 Å, so that form isn't a level layer. Its heaped form is an upright chain, and not a compact mound. Its own record lists doubts.", "r²SCAN+rVV10": 0.54, "PBEsol": 0.57, "rev-vdW-DF2": 0.27}, {"member": "monolayer 1T-PtSe₂", "r²SCAN+rVV10": 0.23, "PBEsol": 0.18, "rev-vdW-DF2": 0.12}, {"member": "monolayer 1T-SnS₂", "note": "Its flat form's atoms differ in height by 1.2 Å, so that form isn't a level layer. Its own record lists doubts.", "r²SCAN+rVV10": 0.39, "PBEsol": 0.2, "rev-vdW-DF2": 0.22}, {"member": "monolayer MoSe₂", "note": "Its heaped form is an upright chain, and not a compact mound.", "r²SCAN+rVV10": 0.27, "PBEsol": 0.28, "rev-vdW-DF2": 0.13}, {"member": "monolayer MoS₂", "note": "Its heaped form is an upright chain, and not a compact mound.", "r²SCAN+rVV10": 0.28, "PBEsol": 0.3, "rev-vdW-DF2": 0.14}, {"member": "monolayer MoTe₂", "r²SCAN+rVV10": 0.28, "PBEsol": 0.29, "rev-vdW-DF2": 0.14}, {"member": "monolayer WSe₂", "note": "Its own record lists doubts.", "r²SCAN+rVV10": 0.25, "PBEsol": 0.28, "rev-vdW-DF2": 0.12}, {"member": "monolayer WS₂", "note": "Its heaped form is an upright chain, and not a compact mound. Its own record lists doubts.", "r²SCAN+rVV10": 0.26, "PBEsol": 0.29, "rev-vdW-DF2": 0.12}, {"member": "monolayer h-BN", "r²SCAN+rVV10": 0.17, "PBEsol": 0.19, "rev-vdW-DF2": 0.06}, {"member": "α-cristobalite SiO₂(101) with 2.4 OSiMe₃ and 2.4 OH per nm²", "note": "In r²SCAN+rVV10 the lone adatom has sunk into the surface, while 2 of the 3 atoms of the cluster that the energies use lie over 1.5 Å higher. So its bindings against lone adatoms include the cost of bringing those up, and don't say how atoms bind when they meet on top of the surface. Its flat form's atoms differ in height by 1.4 Å, so that form isn't a level layer. Its own record lists doubts.", "r²SCAN+rVV10": 0.1, "PBEsol": 0.19, "rev-vdW-DF2": 0.02}, {"member": "α-cristobalite SiO₂(101) with 4.9 F per nm²", "note": "Its flat form's atoms differ in height by 1.4 Å, so that form isn't a level layer.", "r²SCAN+rVV10": 0.13, "PBEsol": 0.18, "rev-vdW-DF2": 0.03}, {"member": "α-cristobalite SiO₂(101) with 4.9 single silanols per nm²", "r²SCAN+rVV10": 0.16, "PBEsol": 0.19, "rev-vdW-DF2": 0.05}, {"member": "β-Si₃N₄(10-10) with 4.5 NH₂ and 4.5 NH per nm²", "note": "Its own record lists doubts.", "r²SCAN+rVV10": 0.26, "PBEsol": 0.29, "rev-vdW-DF2": 0.04}, {"member": "θ-TaN(0001), with a full layer of NH in the places of the next N", "note": "Its own record lists doubts.", "PBEsol": 0.22, "RPBE": 0.04}]}, {"quantity": "energy per atom over the bulk metal, in eV", "methods_and_checks": ["Slab DFT in our DFT code, on the lowest flat and heaped clusters that a search with learned potentials and DFT found. Each semilocal method relaxed those, and any hybrid's or VASP's values are single points. A positive binding is a gain. One that breaks or much stretches a bond of the slab counts as reacted, and is used only where no other was found, or where most clusters react. A cluster is heaped if an atom sits on top of others, or stands over 1.2 Å above one and clearly further from the slab, so an upright one counts. Any other is called flat, and can be tilted, puckered or even three-dimensional. Either may be a saddle. This method missed our own marks against measurements. In r²SCAN+rVV10, dimers' binding on metals had a median error of 47% (0.09 eV; always guessing the measured median gives 34%), too strong in 6 of 14, with the right sign in 10 of 11 changes over 0.1 eV. Lone atoms' binding, nearly all on metals, had a median error of 26% (0.53 eV; always guessing the measured median gives 15%), too strong in 21 of 26, with the right sign in 48 of 62 changes over 0.1 eV. Whether the flat cluster of six is the lower gave the observed wetting in 50 of 59 pairs, and wrongly said 'wets' in 9 and 'does not wet' in 0, while guessing that metals alone are wetted gets 50. No nitride, silica or passivated face was among these. The search can miss a form's lowest cluster, and the slab, its mesh or a sheet's cell can be too small. A search of twice the effort from another seed, on 25 random pairs whose surface mostly stays intact, ended over 0.1 eV lower for 8 of 129 structures and as much higher for 1 (by at most 1.2 eV, or 11% of that one's binding against free atoms). It found 6 forms that the first hadn't, and missed 3. With a denser mesh (and a metal one layer thicker) or a wider sheet, the binding per atom of 12 clusters of four against free atoms moved by at most 0.09 eV (2%). Heaped less flat moved by at most 0.11 eV (10% of its mean size), but for one case whose new search missed the lowest heap, by 2.0 eV."], "members": [{"member": "4H-SiC(0001), with one H on each top Si atom", "note": "Its own record lists doubts.", "r²SCAN+rVV10": 1.38, "PBEsol": 1.3, "rev-vdW-DF2": 0.93}, {"member": "Ag(111)", "r²SCAN+rVV10": 0.4, "RPBE": 0.27, "PBEsol": 0.33}, {"member": "Al(111)", "r²SCAN+rVV10": 0.44, "RPBE": 0.16, "PBEsol": 0.36}, {"member": "Co(0001)", "note": "Its heaped form is an upright chain, and not a compact mound. Its own record lists doubts.", "RPBE": -0.23, "r²SCAN+rVV10": -0.11}, {"member": "Cu(100)", "r²SCAN+rVV10": -0.15, "RPBE": -0.16, "PBEsol": -0.15}, {"member": "Cu(111)", "r²SCAN+rVV10": 0.08, "RPBE": 0.0, "PBEsol": 0.08}, {"member": "Ir(111)", "r²SCAN+rVV10": -0.52, "RPBE": -0.5, "PBEsol": -0.47}, {"member": "Mo(110)", "r²SCAN+rVV10": -0.39, "RPBE": -0.48, "PBEsol": -0.4}, {"member": "Mo(110), with half a layer of O in threefold hollows (2×1)", "r²SCAN+rVV10": 0.32, "RPBE": 0.22, "PBEsol": 0.3}, {"member": "Rh(111)", "note": "Its own record lists doubts.", "PBEsol": -0.52, "r²SCAN+rVV10": -0.53, "RPBE": -0.55}, {"member": "Ru(0001)", "note": "Its own record lists doubts.", "r²SCAN+rVV10": -0.45, "RPBE": -0.49, "PBEsol": -0.45}, {"member": "Ru(0001), with a full layer of H in fcc hollows", "note": "Its own record lists doubts.", "r²SCAN+rVV10": 0.51, "RPBE": 0.47, "PBEsol": 0.44}, {"member": "Ru(0001), with a quarter layer of O in hcp hollows (2×2)", "note": "Its heaped form is an upright chain, and not a compact mound. Its own record lists doubts.", "r²SCAN+rVV10": 0.04, "RPBE": 0.01, "PBEsol": 0.02}, {"member": "Si(100)-(2×1), with one H on each dimer atom", "note": "Its own record lists doubts.", "r²SCAN+rVV10": 1.22, "PBEsol": 1.02, "rev-vdW-DF2": 0.85}, {"member": "Si(111), with one CH₃ on each top Si atom", "note": "A cluster on top may be only metastable, and bindings can't be compared between metals here.", "r²SCAN+rVV10": 1.39, "PBEsol": 1.34, "rev-vdW-DF2": 0.94}, {"member": "Si(111), with one H on each top Si atom", "note": "Its own record lists doubts.", "r²SCAN+rVV10": 1.36, "PBEsol": 1.26, "rev-vdW-DF2": 0.91}, {"member": "Ta(110)", "r²SCAN+rVV10": -0.36, "RPBE": -0.44, "PBEsol": -0.3}, {"member": "Ti(0001)", "note": "Its own record lists doubts.", "PBEsol": -0.35, "r²SCAN+rVV10": -0.18, "RPBE": -0.49}, {"member": "TiN(111), with a full layer of F in the places of the next N", "r²SCAN+rVV10": 1.39, "RPBE": 0.7, "PBEsol": 1.37}, {"member": "TiN(111), with a full layer of NH in the places of the next N", "note": "Its own record lists doubts.", "r²SCAN+rVV10": 1.28, "RPBE": 0.7, "PBEsol": 1.24}, {"member": "TiN(111), with a full layer of O in the places of the next N", "note": "Its flat form's atoms differ in height by 1.1 Å, so that form isn't a level layer. Its heaped form is an upright chain, and not a compact mound.", "r²SCAN+rVV10": 0.74, "RPBE": 0.51, "PBEsol": 0.77}, {"member": "W(110)", "r²SCAN+rVV10": -0.43, "RPBE": -0.47, "PBEsol": -0.4}, {"member": "W(110), with half a layer of O in threefold hollows (2×1)", "r²SCAN+rVV10": 0.29, "RPBE": 0.2, "PBEsol": 0.28}, {"member": "a free monolayer of MoS₂, with one top S in 16 missing", "note": "Its flat form's atoms differ in height by 1.1 Å, so that form isn't a level layer. Its own record lists doubts.", "r²SCAN+rVV10": 0.67, "PBEsol": 0.68, "rev-vdW-DF2": 0.47}, {"member": "bare AlN(10-10)", "note": "Its flat form's atoms differ in height by 1.1 Å, so that form isn't a level layer.", "r²SCAN+rVV10": 0.56, "PBEsol": 0.56, "rev-vdW-DF2": 0.33}, {"member": "bare C54-TiSi₂(001)", "note": "In RPBE its lone adatom is another, from a wider search. The surface reacts, and a lower structure may well have been missed.", "r²SCAN+rVV10": 0.01, "RPBE": 0.16, "PBEsol": 0.2}, {"member": "bare GaAs(110)", "note": "Its own record lists doubts.", "r²SCAN+rVV10": 0.61, "PBEsol": 0.55, "rev-vdW-DF2": 0.42}, {"member": "bare GaN(10-10)", "note": "Its flat form's atoms differ in height by 1.2 Å, so that form isn't a level layer.", "r²SCAN+rVV10": 0.44, "PBEsol": 0.49, "rev-vdW-DF2": 0.22}, {"member": "bare Ge(100), with buckled dimers (p(2×2))", "note": "Its own record lists doubts.", "PBEsol": 0.25, "rev-vdW-DF2": 0.14}, {"member": "bare InP(110)", "note": "Its own record lists doubts.", "r²SCAN+rVV10": 0.51, "PBEsol": 0.46, "rev-vdW-DF2": 0.32}, {"member": "bare MgO(100)", "r²SCAN+rVV10": 1.2, "PBEsol": 1.17, "rev-vdW-DF2": 0.85}, {"member": "bare NiAl(110)", "r²SCAN+rVV10": 0.1, "RPBE": 0.0}, {"member": "bare NiSi(010), in the setting Pnma, whose b is the shortest axis", "note": "The surface reacts, and a lower structure may well have been missed.", "r²SCAN+rVV10": -0.36, "RPBE": -0.37}, {"member": "bare RuAl(110)", "note": "Its own record lists doubts.", "PBEsol": -0.52, "r²SCAN+rVV10": -0.5, "RPBE": -0.56}, {"member": "bare RuO₂(110)", "note": "Its heaped form is an upright chain, and not a compact mound. Its own record lists doubts.", "PBEsol": -0.08, "r²SCAN+rVV10": -0.11, "RPBE": -0.12}, {"member": "bare Si(100), with buckled dimers (p(2×2))", "note": "Its own record lists doubts.", "r²SCAN+rVV10": 0.06, "PBEsol": 0.13, "rev-vdW-DF2": 0.02}, {"member": "bare TaC(100)", "r²SCAN+rVV10": 0.5, "RPBE": 0.43, "PBEsol": 0.46}, {"member": "bare TiC(100)", "r²SCAN+rVV10": 0.52, "RPBE": 0.42, "PBEsol": 0.51}, {"member": "bare TiN(100)", "note": "Its own record lists doubts.", "r²SCAN+rVV10": 0.91, "RPBE": 0.62, "PBEsol": 0.92}, {"member": "bare TiN(111), ending in Ti", "note": "Its own record lists doubts.", "PBEsol": -0.41, "r²SCAN+rVV10": -0.35, "RPBE": -0.55}, {"member": "bare ZrN(100)", "note": "Its own record lists doubts.", "r²SCAN+rVV10": 0.56, "RPBE": 0.44, "PBEsol": 0.65}, {"member": "bare cubic TaN(100), distorted", "note": "Its own record lists doubts.", "PBEsol": 0.57, "r²SCAN+rVV10": 0.59, "RPBE": 0.39}, {"member": "bare monoclinic HfO₂(-111)", "note": "Its own record lists doubts.", "r²SCAN+rVV10": 0.91, "PBEsol": 0.95, "rev-vdW-DF2": 0.74}, {"member": "bare rutile TiO₂(110)", "note": "Its flat form's atoms differ in height by 0.8 Å, so that form isn't a level layer. Its own record lists doubts.", "r²SCAN+rVV10": 0.58, "PBEsol": 0.62, "rev-vdW-DF2": 0.4}, {"member": "bare tetragonal W₂N(001), of the β-Mo₂N type", "note": "Its own record lists doubts.", "PBEsol": -0.35, "r²SCAN+rVV10": -0.38, "RPBE": -0.29}, {"member": "bare wurtzite ZnO(10-10)", "note": "Its flat form's atoms differ in height by 1.1 Å, so that form isn't a level layer.", "r²SCAN+rVV10": 0.65, "PBEsol": 0.69, "rev-vdW-DF2": 0.39}, {"member": "bare α-Al₂O₃(0001)", "note": "Its flat form's atoms differ in height by 1.0 Å, so that form isn't a level layer. Its own record lists doubts.", "r²SCAN+rVV10": 0.94, "PBEsol": 0.97, "rev-vdW-DF2": 0.69}, {"member": "bare β-Mo₂N(001)", "note": "Its own record lists doubts.", "PBEsol": -0.16, "r²SCAN+rVV10": -0.12, "RPBE": -0.09}, {"member": "bare β-Si₃N₄(0001)", "note": "In PBEsol and rev-vdW-DF2 a structure is from another search. Its own record lists doubts.", "r²SCAN+rVV10": -0.64, "PBEsol": -0.61, "rev-vdW-DF2": -0.67}, {"member": "bare θ-TaN(0001), ending in Ta", "note": "Its own record lists doubts.", "PBEsol": -0.48, "r²SCAN+rVV10": -0.55, "RPBE": -0.61}, {"member": "graphene", "r²SCAN+rVV10": 1.37, "PBEsol": 1.34, "rev-vdW-DF2": 0.91}, {"member": "hydroxylated monoclinic HfO₂(-111), with 2.3 terminal OH and 2.3 bridging OH per nm²", "r²SCAN+rVV10": 1.13, "PBEsol": 1.15, "rev-vdW-DF2": 0.81}, {"member": "hydroxylated α-Al₂O₃(0001), with 15.3 bridging OH per nm²", "note": "Its flat form's atoms differ in height by 1.0 Å, so that form isn't a level layer. Its own record lists doubts.", "r²SCAN+rVV10": 1.26, "PBEsol": 1.24, "rev-vdW-DF2": 0.87}, {"member": "monolayer 1T-HfS₂", "note": "Its flat form's atoms differ in height by 1.0 Å, so that form isn't a level layer. Its heaped form is an upright chain, and not a compact mound. Its own record lists doubts.", "r²SCAN+rVV10": 0.96, "PBEsol": 0.78, "rev-vdW-DF2": 0.67}, {"member": "monolayer 1T-PtSe₂", "r²SCAN+rVV10": 1.12, "PBEsol": 1.04, "rev-vdW-DF2": 0.79}, {"member": "monolayer 1T-SnS₂", "note": "Its flat form's atoms differ in height by 1.2 Å, so that form isn't a level layer. Its own record lists doubts.", "r²SCAN+rVV10": 0.85, "PBEsol": 0.69, "rev-vdW-DF2": 0.49}, {"member": "monolayer MoSe₂", "note": "Its heaped form is an upright chain, and not a compact mound.", "r²SCAN+rVV10": 1.22, "PBEsol": 1.12, "rev-vdW-DF2": 0.82}, {"member": "monolayer MoS₂", "note": "Its heaped form is an upright chain, and not a compact mound.", "r²SCAN+rVV10": 1.21, "PBEsol": 1.12, "rev-vdW-DF2": 0.8}, {"member": "monolayer MoTe₂", "r²SCAN+rVV10": 1.19, "PBEsol": 1.09, "rev-vdW-DF2": 0.81}, {"member": "monolayer WSe₂", "note": "Its own record lists doubts.", "r²SCAN+rVV10": 1.25, "PBEsol": 1.16, "rev-vdW-DF2": 0.84}, {"member": "monolayer WS₂", "note": "Its heaped form is an upright chain, and not a compact mound. Its own record lists doubts.", "r²SCAN+rVV10": 1.26, "PBEsol": 1.18, "rev-vdW-DF2": 0.84}, {"member": "monolayer h-BN", "r²SCAN+rVV10": 1.37, "PBEsol": 1.34, "rev-vdW-DF2": 0.92}, {"member": "α-cristobalite SiO₂(101) with 2.4 OSiMe₃ and 2.4 OH per nm²", "note": "Its flat form's atoms differ in height by 1.4 Å, so that form isn't a level layer. Its own record lists doubts.", "r²SCAN+rVV10": 1.36, "PBEsol": 1.33, "rev-vdW-DF2": 0.91}, {"member": "α-cristobalite SiO₂(101) with 4.9 F per nm²", "note": "Its flat form's atoms differ in height by 1.4 Å, so that form isn't a level layer.", "r²SCAN+rVV10": 1.42, "PBEsol": 1.37, "rev-vdW-DF2": 0.96}, {"member": "α-cristobalite SiO₂(101) with 4.9 single silanols per nm²", "r²SCAN+rVV10": 1.37, "PBEsol": 1.33, "rev-vdW-DF2": 0.93}, {"member": "β-Si₃N₄(10-10) with 4.5 NH₂ and 4.5 NH per nm²", "note": "Its own record lists doubts.", "r²SCAN+rVV10": 1.19, "PBEsol": 1.19, "rev-vdW-DF2": 0.86}, {"member": "θ-TaN(0001), with a full layer of NH in the places of the next N", "note": "Its own record lists doubts.", "PBEsol": 1.24, "r²SCAN+rVV10": 1.28, "RPBE": 0.7}]}]}